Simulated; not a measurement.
{"formula": "Ca2Ru7O18", "space_group": "P-1", "property": "magnetic ground state among collinear orders", "method": {"name": "r²SCAN", "program": "dft", "known_error": "On insulators without a U in our tests, it told rightly whether a magnet has a net moment or is an antiferromagnet in 124 of 135, missed measured ordered moments by 0.4 μB on average, and gave an order to 9 of 22 that really have none. Its competing phases and elements may have used one too. Put on one zero, their energies agreed within 0.13 meV per atom in nine of ten, but about one magnetic run in fifty ended in another state."}, "notes": ["The moments are spins alone, and a site's is that within a sphere whose radius is about 0.4 of its atom's shortest bond. That holds only a third to three quarters of a 4d or 5d ion's spin.", "A label such as Ru1 counts that element's sites, in the structure's order."], "caution": "Some of these results are doubtful; see the notes after them.", "structure": {"cell": {"a": 6.553, "b": 6.988, "c": 7.615, "alpha": 92.17, "beta": 95.2, "gamma": 116.11}, "sites": [["Ca", "2i", 0.3226, 0.6753, 0.0679], ["Ru", "1a", 0, 0, 0], ["Ru", "2i", 0.1629, 0.3786, 0.6946], ["Ru", "2i", 0.2111, 0.8834, 0.689], ["Ru", "2i", 0.3837, 0.2826, 0.381], ["O", "2i", 0.0472, 0.2706, 0.9132], ["O", "2i", 0.0884, 0.1298, 0.2467], ["O", "2i", 0.0963, 0.7589, 0.4584], ["O", "2i", 0.1087, 0.6101, 0.7875], ["O", "2i", 0.2742, 0.1658, 0.6024], ["O", "2i", 0.2982, 0.0256, 0.9271], ["O", "2i", 0.319, 0.5164, 0.4814], ["O", "2i", 0.4841, 0.5402, 0.8131], ["O", "2i", 0.4889, 0.0822, 0.3194]], "relaxed_in": "r²SCAN", "starting_structure": "a guess, made by putting other elements into another crystal's structure, and relaxing or resizing it with learned potentials"}, "values": {"magnetic_order": "antiferromagnetic", "kind_of_order_is_decided_in_this_method": true, "net_moment_μB_per_formula_unit": 0.0, "site_moments_μB": {"Ru1": [0.94, -0.94], "Ru2": [0.68, -0.68], "Ru3": [1.03, -1.03], "Ru4": [1.22, -1.22], "O2": [0.1, -0.1], "O3": [0.03, -0.03], "O4": [0.03, -0.03], "O5": [0.05, -0.05], "O6": [0.07, -0.07], "O8": [0.13, -0.13], "O9": [0.09, -0.09]}, "list_of_orders": [{"order": "the ground state's order (spins opposed in none of the Ru2–Ru4 pairs at 3.00 Å, all at 3.06 Å, all of the Ru1–Ru3 pairs at 3.08 Å, all of the Ru3–Ru4 pairs at 3.39 Å, all of the Ru1–Ru2 pairs at 3.45 Å and all of the Ru2–Ru3 pairs at 3.50 Å)", "energy_meV_per_magnetic_atom": -6.3}, {"order": "spins opposed in none of the Ru2–Ru4 pairs at 3.00 Å, none at 3.06 Å, none of the Ru1–Ru3 pairs at 3.08 Å, all of the Ru3–Ru4 pairs at 3.39 Å, all of the Ru1–Ru2 pairs at 3.45 Å and all of the Ru2–Ru3 pairs at 3.50 Å", "energy_meV_per_magnetic_atom": 0}, {"order": "spins opposed in all of the Ru2–Ru4 pairs at 3.00 Å, none at 3.06 Å, none of the Ru1–Ru3 pairs at 3.08 Å, all of the Ru3–Ru4 pairs at 3.39 Å, all of the Ru1–Ru2 pairs at 3.45 Å and all of the Ru2–Ru3 pairs at 3.50 Å", "energy_meV_per_magnetic_atom": 9.0}]}, "ground_state": {"method": "r²SCAN", "program": "dft", "energy_above_hull_meV_per_atom": 48}, "notes_on_the_results": {"notes": ["By their coarse meshes of k-points, the list's energies can be several meV off.", "Spins are parallel out to 3.00 Å, and opposed in all of the Ru2–Ru4 pairs at 3.10 Å and in all of the Ru1–Ru3 pairs at 3.10 Å. The pairs that O bridges at over 140° are Ru–O–Ru at 3.50 Å (144°), all opposed.", "This is the lowest state found from 50 collinear starts. The list's distances and energies, per Ru, are from rougher runs with fewer k-points, on the structure relaxed from parallel spins. With the two compared states relaxed and with the full k-points, this state lies 17.4 meV per Ru below the state that parallel spins led to. Some spins of a parallel start turned over by themselves, so there is no relaxed parallel state to compare with. The list leaves out further states, from +23 up.", "This order ends lower than in the list, after a relaxation that strains the crystal by up to 1.5% and shifts atoms by up to 0.12 Å.", "Without a U, the gap in r²SCAN of a compound with moments on an open d shell can be several times too narrow.", "The ground state leaves out spin–orbit coupling, which is strong on Ru, and can change or remove the moments, and with them the order and any gap."]}}